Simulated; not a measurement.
{"formula": "AlCrSe3", "space_group": "Pnma", "property": "Bader charges", "method": {"name": "r²SCAN, with Bader's analysis of the density", "program": "our DFT code", "known_error": "In our tests on over 100 crystals, our DFT code's and VASP's mean charges of an element differed by 0.01 e in the median, and by about 0.3 e at most, in perchlorates, where our DFT code's match a calculation with all the electrons."}, "notes": ["Sites are numbered by element in the order of the structure's list, and are given only where an element's atoms differ by 0.05 e or more.", "A Bader charge is not an oxidation state: in a salt it's usually smaller, and in an alloy it also counts how the atoms share the space.", "Our own script averages the atoms' charges, and gives any maximum of the density on a bond between two like atoms of a non-metal or metalloid to those atoms.", "The remaining notes are on the crystal's structure and ground state.", "r²SCAN can choose the wrong magnetic order, or give one to a crystal that really has none."], "caution": "The crystal's structure or ground state is in some doubt; see the notes after the results.", "values": {"mean_charges_e": {"Al": 2.23, "Cr": 1.28, "Se": -1.17}, "charges_of_unlike_sites_e": {"Se1": -1.08, "Se2": -1.31, "Se3": -1.12}, "mean_basin_volumes_Å3": {"Al": 6.2, "Cr": 10.9, "Se": 33.7}}, "structure": {"cell": {"a": 10.248, "b": 3.756, "c": 12.445}, "sites": [["Al", "4c", 0.2324, 0.25, 0.2072], ["Cr", "4c", 0.4038, 0.25, 0.8897], ["Se", "4c", 0.2656, 0.25, 0.3947], ["Se", "4c", 0.4077, 0.25, 0.6802], ["Se", "4c", 0.4252, 0.25, 0.0961]], "relaxed_in": "r²SCAN", "starting_structure": "a guess, made by putting other elements into another crystal's structure, and relaxing or resizing it with learned potentials"}, "ground_state": {"method": "r²SCAN", "program": "our DFT code", "energy_above_hull_meV_per_atom": 0, "magnetic_order": "ferromagnetic", "kind_of_order_is_decided_in_this_method": false}, "notes_on_the_results": {"notes": ["The remaining notes are on the crystal's structure and ground state.", "The magnetic order is undecided, since the lowest states are too close to rank with confidence.", "Without a U, the gap in r²SCAN of a compound with moments on an open d shell can be several times too narrow."]}, "run_times": {"this_property": ["Our DFT code, r²SCAN single point with Bader charges (20 atoms, 84 k-points, spin-polarised): 44 s on 16 vCPUs (AMD EPYC)."]}}